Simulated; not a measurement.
{"formula": "InZrF5", "space_group": "P2_1/c", "property": "elastic stiffness", "method": {"name": "r²SCAN, from the stresses under small strains with the atoms relaxed, at 0 K", "program": "dft", "known_error": "In our tests of r²SCAN on semiconductors and insulators without moments, the bulk modulus was typically 6% from the measured one (167 crystals), and the shear modulus 4%, mostly too high (57)."}, "notes": ["The remaining notes are on the crystal's structure and ground state.", "The gap of a halide in r²SCAN is typically 25 to 35% too narrow, by our tests."], "caution": "Some of these results are doubtful; see the notes after them.", "values": {"bulk_modulus_GPa": null, "shear_modulus_GPa": null, "young_modulus_GPa": null, "poisson_ratio": null, "elastically_stable": null, "elastic_constants_GPa": null, "density_g_per_cm3": 4.71}, "structure": {"cell": {"a": 7.361, "b": 7.972, "c": 7.894, "beta": 113.61}, "sites": [["In", "4e", 0.0185, 0.0951, 0.3006], ["Zr", "4e", 0.4871, 0.663, 0.662], ["F", "4e", 0.195, 0.7104, 0.5963], ["F", "4e", 0.226, 0.2178, 0.6793], ["F", "4e", 0.324, 0.0086, 0.9395], ["F", "4e", 0.477, 0.7128, 0.929], ["F", "4e", 0.485, 0.5627, 0.2051]], "relaxed_in": "r²SCAN", "starting_structure": "a guess, made by putting other elements into another crystal's structure, and relaxing or resizing it with learned potentials"}, "ground_state": {"method": "r²SCAN", "program": "dft", "energy_above_hull_meV_per_atom": 6, "magnetic_order": "none"}, "notes_on_the_results": {"notes": ["A strain of about 1% moves atoms by up to 0.17 Å, too far for the stresses to be taken as linear in it, so there are no reliable elastic constants. The crystal is very soft along that motion, or unstable. Atoms of the site F1, counting that element's sites in the structure's order, move furthest, one of them roughly along [102], under the strain ε₅ = +1.5%, ε₆ = −1.5% (x along a and y in the plane of a and b).", "A linear fit to the stresses all the same gives, in GPa, C₁₁ = 32.3, C₁₂ = 18.2, C₁₃ = 31.0, C₂₂ = 93.9, C₂₃ = 26.5, C₃₃ = 87.5, C₄₄ = 45.6, C₅₅ = 19.1, C₆₆ = 7.1, C₁₅ = −2.0, C₂₅ = −14.6, C₃₅ = −24.2, C₄₆ = −22.0 (atoms relaxed under strains of about 1%, x along a and y in the plane of a and b). By those the crystal would be mechanically unstable, but such a fit can't show that it is. These numbers may be far off, and don't count as results."]}, "run_times": {"this_property": ["r²SCAN relaxation in a fixed cell for the elastic constants, 8 runs (28 atoms, 48 k-points): from 30 s (6 steps) to 44 s (7 steps) on 16 vCPUs (AMD EPYC), summing to 5.1 min."]}}